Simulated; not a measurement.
{"formula": "Rb6CaTe4", "space_group": "P6_3mc", "property": "orbital make-up of the electronic states", "method": {"name": "r²SCAN+rVV10, with Löwdin's projections of the states", "program": "our DFT code", "known_error": "In our tests on 61 crystals, our DFT code and VASP agreed within 0.05 eV on a centre and 1 point on a share nine times in ten, but another choice of orbitals often changes a share by 10 to 60% of itself, and typically moves a centre by 0.1 eV, or by 0.3 for an early metal's d and 0.7 for a metal's p."}, "notes": ["Our DFT code projects the states on free atoms' orbitals, made orthogonal by Löwdin's method, and our own script averages over energy, so counts and shares are approximate.", "A shell's centre is the mean energy of the middle 80% of its filled states, over all its element's atoms, and its marks are the means around their 10% and 90% points. Its count includes its share of the bonds, so a formally empty shell has one too.", "Energies are from the valence-band top, and states are counted down to −17 eV. A shell may have gaps between its marks, so its centre is a mean and needn't be a level. Weight in a distant band can pull a mark far out, and the centre too.", "The shares of the highest filled and the lowest empty state are means over any states that are degenerate with them. Those within 0.3 eV can differ, since a flatter band nearby can outweigh that state.", "The empty d shell of Ca is projected on for the shares, and not for the counts.", "The d shell of Ca is wide enough to take in part of the neighbours' states, so its weight in the filled states can be too high.", "These states are calculated without spin–orbit coupling, which would split Rb 4p and Te 5p.", "The remaining notes are on the crystal's structure and ground state.", "The gap in r²SCAN+rVV10 is typically 20 to 30% too narrow, by our tests.", "With spin–orbit coupling a gap in r²SCAN+rVV10 is usually too narrow, so it needn't be nearer the real one than the gap without."], "caution": "Some of these results are doubtful; see the notes after them.", "structure": {"cell": {"a": 11.677, "c": 8.559}, "sites": [["Rb", "6c", 0.1484, 0.8516, 0], ["Rb", "6c", 0.4755, 0.5245, 0.3076], ["Ca", "2b", "1/3", "2/3", 0.6843], ["Te", "2b", "1/3", "2/3", 0.039], ["Te", "6c", 0.1897, 0.8103, 0.5822]], "relaxed_in": "r²SCAN+rVV10", "starting_structure": "a guess, made by putting other elements into another crystal's structure, and relaxing or resizing it with learned potentials"}, "values": {"filled_shells": {"Rb 4p": {"electrons_per_atom": 6.0, "centre_eV": -10.88, "lower_mark_eV": -11.1, "upper_mark_eV": -10.8}, "Te 5s": {"electrons_per_atom": 1.8, "centre_eV": -8.85, "lower_mark_eV": -9.3, "upper_mark_eV": -8.8}, "Te 5p": {"electrons_per_atom": 5.4, "centre_eV": -0.46, "lower_mark_eV": -1.0, "upper_mark_eV": -0.1}}, "shares_within_0.3_eV_of_the_valence_band_top_percent": {"Te 5p": 93, "Ca 3d": 3, "the rest": 4}, "shares_within_0.3_eV_of_the_conduction_band_bottom_percent": {"Te 5s": 16, "Te 5p": 5, "Ca 3d": 1, "the rest": 79}, "shares_of_the_highest_filled_state_percent": {"Te 5p": 91, "Ca 3d": 7, "the rest": 2}, "shares_of_the_lowest_empty_state_percent": {"Te 5s": 19, "Te 5p": 1, "the rest": 81}}, "ground_state": {"method": "r²SCAN+rVV10", "program": "our DFT code", "energy_above_hull_meV_per_atom": 0, "magnetic_order": "none"}, "notes_on_the_results": {"notes": ["The highest energy at which Rb 4p holds most of the states is −10.70 eV, and the next band begins 1.55 eV above that.", "The rest of the states lies in shells that aren't named, such as most elements' outer s, or in no orbital, as between the atoms. At the conduction-band bottom it is so large that the named shells are a poor description. Most metals' empty p shells aren't projected on, so their neighbours' counts and shares take in part of that weight."]}, "run_times": {"this_property": ["Our DFT code, r²SCAN+rVV10 single point with density of states, 2 runs (22 atoms, 3×3×3 k-mesh, 252-point k-mesh for the density of states): 2.1 to 2.3 min each on 16 vCPUs (Intel Xeon).", "Of these, the runs added for the analysis of the shells (methods run: r²SCAN+rVV10) used 37 vCPU-minutes.", "Of these, the runs added for the analysis of the band edges (methods run: r²SCAN+rVV10) used 34 vCPU-minutes.", "A calculation may also rest on runs that weren't added for it."]}}